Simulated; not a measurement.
{"series": "On bare CoO(100), one Co atom takes 2 Cl and then one py after another", "what_changes": "their number", "about": "These values are gathered from the members' own records, and the series may have further members that aren't given here. A pair of members is compared in the methods that have both. The methods disagree on it if two put it in opposite orders, each by more than any stated margin, and it's otherwise too close to tell if one is within that margin. Signs are counted likewise. A percentage is null where the mean size is within the margin. Agreement between methods doesn't show that they're right.", "quantities": [{"quantity": "the energy to take up the last ligand, in eV", "methods_and_checks": ["A model of a step in thermal atomic layer etching. Materials and reagents are varied systematically, so this pair needn't be a known or workable etch. Each value is the energy of its equation's right side less the left, so a large positive one is a very unfavourable step. What isn't in square brackets is a gas. Each gas is the one written molecule, though some would condense or form dimers, as those of Al and Ga do strongly. Plane-wave PAW DFT, with no zero-point terms. Learned potentials proposed the structures, r²SCAN+rVV10 converged them, and any other method is a single point on those. RPBE has no dispersion term, so can put a state that dispersion binds, as it does a large adsorbed molecule, far too high. This sort of step hasn't been checked against measurements on surfaces. With two or more ligands on the atom, one search alone can miss a far lower form. "], "members": [{"member": "1", "note": "[Co with 2 Cl, 2 H] + pyridine → [Co with 2 Cl and 1 py, 2 H]. With 2 Cl and 1 py, the Co atom has moved 3.3 Å from its site, and is already partly removed. py is pyridine. HSE06-D3(BJ) and rev-vdW-DF2 are less sure here. Its own record lists a doubt.", "r²SCAN+rVV10": -1.34, "HSE06-D3(BJ)": -1.11, "rev-vdW-DF2": -1.2, "RPBE": -0.03}, {"member": "2", "note": "[Co with 2 Cl and 1 py, 2 H] + pyridine → [Co with 2 Cl and 2 py, 2 H]. With 2 Cl and 1 py, the Co atom has moved 3.3 Å from its site, and is already partly removed. With 2 Cl and 2 py, the Co atom has moved 3.2 Å from its site, and is already partly removed. py is pyridine. By DFT, the surface with 2 Cl and 2 py on its Co atom and 2 H on its O atoms is metastable by about 0.3 eV. HSE06-D3(BJ) and rev-vdW-DF2 are less sure here. Its own record lists a doubt.", "HSE06-D3(BJ)": -0.65, "rev-vdW-DF2": -0.51, "RPBE": 0.43}]}, {"quantity": "the energy for the atom to leave with its ligands, in eV", "methods_and_checks": ["A model of a step in thermal atomic layer etching. Materials and reagents are varied systematically, so this pair needn't be a known or workable etch. Each value is the energy of its equation's right side less the left, so a large positive one is a very unfavourable step. What isn't in square brackets is a gas. Each gas is the one written molecule, though some would condense or form dimers, as those of Al and Ga do strongly. Plane-wave PAW DFT, with no zero-point terms. Learned potentials proposed the structures, r²SCAN+rVV10 converged them, and any other method is a single point on those. RPBE has no dispersion term, so can put a state that dispersion binds, as it does a large adsorbed molecule, far too high. This sort of step hasn't been checked against measurements on surfaces. With two or more ligands on the atom, one search alone can miss a far lower form. "], "members": [{"member": "1", "note": "[Co with 2 Cl and 1 py, 2 H] → [vacancy, 2 H] + CoCl₂(py). With 2 Cl and 1 py, the Co atom has moved 3.3 Å from its site, and is already partly removed. HSE06-D3(BJ) and rev-vdW-DF2 are less sure here. Its own record lists a doubt.", "r²SCAN+rVV10": 3.25, "HSE06-D3(BJ)": 3.19, "rev-vdW-DF2": 2.76, "RPBE": 0.72}, {"member": "2", "note": "[Co with 2 Cl and 2 py, 2 H] → [vacancy, 2 H] + CoCl₂(py)₂. With 2 Cl and 2 py, the Co atom has moved 3.2 Å from its site, and is already partly removed. By DFT, the surface with 2 Cl and 2 py on its Co atom and 2 H on its O atoms is metastable by about 0.3 eV. HSE06-D3(BJ) and rev-vdW-DF2 are less sure here. Its own record lists a doubt.", "r²SCAN+rVV10": 2.55, "HSE06-D3(BJ)": 2.61, "rev-vdW-DF2": 2.14, "RPBE": -0.47}], "agreement": {"margin": 0.03, "all methods but RPBE": {"on_each_member's_sign": {"agree": 2, "disagree": 0}, "on_each_pair's_order": {"agree": 1, "disagree": 0}}, "all methods": {"on_each_member's_sign": {"agree": 1, "disagree": 1}, "on_each_pair's_order": {"agree": 1, "disagree": 0}}, "HSE06-D3(BJ) against r²SCAN+rVV10": {"on_each_member's_sign": {"agree": 2, "disagree": 0}, "on_each_pair's_order": {"agree": 1, "disagree": 0}, "mean_difference": 0.0, "mean_absolute_difference_as_percent_of_the_mean_size": 2.1, "mean_absolute_difference_in_changes_between_members_as_percent_of_their_mean_size": 17.1}, "rev-vdW-DF2 against r²SCAN+rVV10": {"on_each_member's_sign": {"agree": 2, "disagree": 0}, "on_each_pair's_order": {"agree": 1, "disagree": 0}, "mean_difference": -0.45, "mean_absolute_difference_as_percent_of_the_mean_size": 15.5, "mean_absolute_difference_in_changes_between_members_as_percent_of_their_mean_size": 11.4}, "RPBE against r²SCAN+rVV10": {"on_each_member's_sign": {"agree": 1, "disagree": 1}, "on_each_pair's_order": {"agree": 1, "disagree": 0}, "mean_difference": -2.77, "mean_absolute_difference_as_percent_of_the_mean_size": 95.7, "mean_absolute_difference_in_changes_between_members_as_percent_of_their_mean_size": 70.0}}}, {"quantity": "the energy of the whole removal from this site, in eV", "methods_and_checks": ["A model of a step in thermal atomic layer etching. Materials and reagents are varied systematically, so this pair needn't be a known or workable etch. Each value is the energy of its equation's right side less the left, so a large positive one is a very unfavourable step. What isn't in square brackets is a gas. Each gas is the one written molecule, though some would condense or form dimers, as those of Al and Ga do strongly. Plane-wave PAW DFT, with no zero-point terms. Learned potentials proposed the structures, r²SCAN+rVV10 converged them, and any other method is a single point on those. RPBE has no dispersion term, so can put a state that dispersion binds, as it does a large adsorbed molecule, far too high. This sort of step hasn't been checked against measurements on surfaces. With two or more ligands on the atom, one search alone can miss a far lower form. "], "members": [{"member": "1", "note": "[surface] + 2 HCl + pyridine → [vacancy, 2 H] + CoCl₂(py). HSE06-D3(BJ) and rev-vdW-DF2 are less sure here. Its own record lists a doubt.", "r²SCAN+rVV10": -1.33, "HSE06-D3(BJ)": -1.1, "rev-vdW-DF2": -1.87, "RPBE": -1.65}, {"member": "2", "note": "[surface] + 2 HCl + 2 pyridine → [vacancy, 2 H] + CoCl₂(py)₂. HSE06-D3(BJ) and rev-vdW-DF2 are less sure here. Its own record lists a doubt.", "r²SCAN+rVV10": -2.64, "HSE06-D3(BJ)": -2.34, "rev-vdW-DF2": -3.0, "RPBE": -2.4}], "agreement": {"margin": 0.03, "all methods but RPBE": {"on_each_member's_sign": {"agree": 2, "disagree": 0}, "on_each_pair's_order": {"agree": 1, "disagree": 0}}, "all methods": {"on_each_member's_sign": {"agree": 2, "disagree": 0}, "on_each_pair's_order": {"agree": 1, "disagree": 0}}, "HSE06-D3(BJ) against r²SCAN+rVV10": {"on_each_member's_sign": {"agree": 2, "disagree": 0}, "on_each_pair's_order": {"agree": 1, "disagree": 0}, "mean_difference": 0.265, "mean_absolute_difference_as_percent_of_the_mean_size": 13.4, "mean_absolute_difference_in_changes_between_members_as_percent_of_their_mean_size": 5.3}, "rev-vdW-DF2 against r²SCAN+rVV10": {"on_each_member's_sign": {"agree": 2, "disagree": 0}, "on_each_pair's_order": {"agree": 1, "disagree": 0}, "mean_difference": -0.45, "mean_absolute_difference_as_percent_of_the_mean_size": 22.7, "mean_absolute_difference_in_changes_between_members_as_percent_of_their_mean_size": 13.7}, "RPBE against r²SCAN+rVV10": {"on_each_member's_sign": {"agree": 2, "disagree": 0}, "on_each_pair's_order": {"agree": 1, "disagree": 0}, "mean_difference": -0.04, "mean_absolute_difference_as_percent_of_the_mean_size": 14.1, "mean_absolute_difference_in_changes_between_members_as_percent_of_their_mean_size": 42.7}}}, {"quantity": "the energy of the whole removal from the bulk crystal, in eV", "methods_and_checks": ["A model of a step in thermal atomic layer etching. Materials and reagents are varied systematically, so this pair needn't be a known or workable etch. Each value is the energy of its equation's right side less the left, so a large positive one is a very unfavourable step. What isn't in square brackets is a gas. Each gas is the one written molecule, though some would condense or form dimers, as those of Al and Ga do strongly. Plane-wave PAW DFT, with no zero-point terms. Learned potentials proposed the structures, r²SCAN+rVV10 converged them, and any other method is a single point on those. RPBE has no dispersion term, so can put a state that dispersion binds, as it does a large adsorbed molecule, far too high. This sort of step hasn't been checked against measurements on surfaces. With two or more ligands on the atom, one search alone can miss a far lower form. "], "members": [{"member": "1", "note": "[Co's share of the crystal] + 2 HCl + pyridine → CoCl₂(py) + H₂O. Its own record lists a doubt.", "r²SCAN+rVV10": -0.67, "HSE06-D3(BJ)": -0.8, "rev-vdW-DF2": -0.87, "RPBE": -1.45}, {"member": "2", "note": "[Co's share of the crystal] + 2 HCl + 2 pyridine → CoCl₂(py)₂ + H₂O. Its own record lists a doubt.", "r²SCAN+rVV10": -1.97, "HSE06-D3(BJ)": -2.04, "rev-vdW-DF2": -2.01, "RPBE": -2.21}], "agreement": {"margin": 0.03, "all methods but RPBE": {"on_each_member's_sign": {"agree": 2, "disagree": 0}, "on_each_pair's_order": {"agree": 1, "disagree": 0}}, "all methods": {"on_each_member's_sign": {"agree": 2, "disagree": 0}, "on_each_pair's_order": {"agree": 1, "disagree": 0}}, "HSE06-D3(BJ) against r²SCAN+rVV10": {"on_each_member's_sign": {"agree": 2, "disagree": 0}, "on_each_pair's_order": {"agree": 1, "disagree": 0}, "mean_difference": -0.1, "mean_absolute_difference_as_percent_of_the_mean_size": 7.6, "mean_absolute_difference_in_changes_between_members_as_percent_of_their_mean_size": 4.6}, "rev-vdW-DF2 against r²SCAN+rVV10": {"on_each_member's_sign": {"agree": 2, "disagree": 0}, "on_each_pair's_order": {"agree": 1, "disagree": 0}, "mean_difference": -0.12, "mean_absolute_difference_as_percent_of_the_mean_size": 9.1, "mean_absolute_difference_in_changes_between_members_as_percent_of_their_mean_size": 12.3}, "RPBE against r²SCAN+rVV10": {"on_each_member's_sign": {"agree": 2, "disagree": 0}, "on_each_pair's_order": {"agree": 1, "disagree": 0}, "mean_difference": -0.51, "mean_absolute_difference_as_percent_of_the_mean_size": 38.6, "mean_absolute_difference_in_changes_between_members_as_percent_of_their_mean_size": 41.5}}}]}